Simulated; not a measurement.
{"formula": "K2Mg2PoO6", "space_group": "C2/m", "property": "Bader charges", "method": {"name": "r²SCAN, with Bader's analysis of the density", "program": "our DFT code", "known_error": "In our tests on over 100 crystals, our DFT code's and VASP's mean charges of an element differed by 0.01 e in the median, and by about 0.3 e at most, in perchlorates, where our DFT code's match a calculation with all the electrons."}, "notes": ["A Bader charge is not an oxidation state: in a salt it's usually smaller, and in an alloy it also counts how the atoms share the space.", "Our own script averages the atoms' charges, and gives any maximum of the density on a bond between two like atoms of a non-metal or metalloid to those atoms.", "The values leave out spin–orbit coupling.", "The remaining notes are on the crystal's structure and ground state.", "Nearly all the compounds of Po from which the hull is built are copies of like elements' compounds, so a missing competing phase is likelier than usual."], "caution": "The crystal's structure or ground state is in some doubt; see the notes after the results.", "structure": {"cell": {"a": 5.466, "b": 9.365, "c": 6.566, "beta": 107.98}, "sites": [["K", "4g", 0, 0.1745, 0], ["Mg", "4h", 0, 0.335, 0.5], ["Po", "2c", 0, 0, 0.5], ["O", "4i", 0.2571, 0, 0.3283], ["O", "8j", 0.2217, 0.1628, 0.6732]], "relaxed_in": "r²SCAN", "starting_structure": "a guess, made by putting other elements into another crystal's structure, with its cell estimated from like compounds, by learned potentials and a fit to DFT's volumes"}, "values": {"mean_charges_e": {"K": 0.85, "Mg": 1.75, "Po": 2.92, "O": -1.36}, "mean_basin_volumes_Å3": {"K": 18.6, "Mg": 4.8, "Po": 11.9, "O": 16.3}}, "ground_state": {"method": "r²SCAN", "program": "our DFT code", "energy_above_hull_meV_per_atom": 0, "magnetic_order": "none"}, "notes_on_the_results": {"notes": ["The basins leave out 2% of the cell, where the density is under 0.001 electrons per bohr³.", "The remaining notes are on the crystal's structure and ground state.", "Spin–orbit coupling narrows the gap in r²SCAN little, if at all. In our tests on such compounds of Pb, Bi or Po, that gap was typically 20 to 30% narrower than HSE06's, which may itself be too wide."]}, "run_times": {"this_property": ["Our DFT code, r²SCAN single point with Bader charges (11 atoms, 240 k-points): 32 s on 4 vCPUs (Intel Xeon)."]}}